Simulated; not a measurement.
{"formula": "La3SnO3", "space_group": "C2/m", "property": "magnetic ground state among collinear orders", "method": {"name": "r²SCAN", "program": "dft", "known_error": "On oxides and halides that come out as metals without a U in our tests, it told rightly whether a magnet has a net moment or is an antiferromagnet in 25 of 44, and gave moments to 32 of 38 that have no magnetic order."}, "notes": ["The moments are spins alone, and a site's is that within a sphere whose radius is about 0.4 of its atom's shortest bond.", "The values with spin–orbit coupling rest on a further run, with no atom moved and the spins started along c. All the others leave it out.", "Without a U, r²SCAN can turn an insulating oxide or halide with moments into a metal."], "caution": "Some of these results are doubtful; see the notes after them.", "values": {"magnetic_order": "ferromagnetic", "kind_of_order_is_decided_in_this_method": true, "net_moment_μB_per_formula_unit": 0.38, "magnetisation_T": 0.028, "site_moments_μB": {"Sn": 0.13}, "spin_polarisation_at_fermi_level_percent": -44, "with_spin_orbit": {"net_spin_moment_μB_per_formula_unit": 0.33}, "without_it_on_the_same_k_points": {"net_spin_moment_μB_per_formula_unit": 0.33}, "list_of_orders": [{"order": "parallel spins", "energy_meV_per_magnetic_atom": 0}, {"order": "no moments", "energy_meV_per_magnetic_atom": 16.6}]}, "structure": {"cell": {"a": 14.468, "b": 3.997, "c": 12.659, "beta": 120.13}, "sites": [["La", "4i", 0.1262, 0, 0.3992], ["La", "4i", 0.1228, 0, 0.9393], ["La", "4i", 0.3443, 0, 0.2959], ["Sn", "4i", 0.3862, 0, 0.8289], ["O", "4i", 0.0628, 0, 0.6926], ["O", "4i", 0.3086, 0, 0.0937], ["O", "4i", 0.334, 0, 0.4856]], "relaxed_in": "r²SCAN", "starting_structure": "a guess, made by putting other elements into another crystal's structure, and relaxing or resizing it with learned potentials"}, "ground_state": {"method": "r²SCAN", "program": "dft", "energy_above_hull_meV_per_atom": 0}, "notes_on_the_results": {"notes": ["By their coarse meshes of k-points, the list's energies can be several meV off.", "The polarisation is averaged over about 0.1 eV, and is negative since it favours the minority spin.", "DFT often gives a metal weak moments that the real one lacks, so this one's may not be real.", "This is the lowest state found from seven collinear starts. The list's distances and energies, per Sn, are from rougher runs with fewer k-points, on the structure relaxed from parallel spins. With the full k-points, and relaxed only where that promised a gain, the best other state lies 17.3 meV per Sn higher."]}}